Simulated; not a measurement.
{"formula": "La4SiBi2", "space_group": "I-42d", "property": "plasma frequency and Fermi velocity", "method": {"name": "r²SCAN+rVV10", "program": "The DFT code and BoltzTraP2 26.3.1", "known_error": "In our tests on 28 metals, its plasma frequencies missed the measured ones by 13% in the median and were mostly too high, most of all in the magnets Fe and FeSn, at 1.7 and 2.6 times the measured."}, "notes": ["BoltzTraP2 interpolated the bands from 126 irreducible k-points. The sums over the Fermi surface are at 300 K, without spin–orbit coupling. The plasma frequency is Drude's, unscreened. All electrons are taken to have one mean free path λ, which isn't calculated. Correlations that make electrons heavier are left out.", "These are the figures of the magnetic order that is given, and can change much with that order."], "caution": "The crystal's structure or ground state is in some doubt; see the notes after the results.", "structure": {"cell": {"a": 9.6, "c": 9.815}, "sites": [["La", "16e", 0.0685, 0.1952, 0.2941], ["Si", "4a", 0, 0, 0], ["Bi", "8d", 0.3878, 0.25, 0.125]], "relaxed_in": "r²SCAN+rVV10", "starting_structure": "a guess, made by putting other elements into a structure that a learned potential had relaxed, and scaling its cell"}, "values": {"plasma_frequency_eV": 1.38, "rms_fermi_velocity_1e5_m_per_s": 1.88, "resistivity_times_mean_free_path_1e-16_ohm_m2": 53.9, "lowest_plasma_frequency_eV": 1.35, "highest_plasma_frequency_eV": 1.4, "resistivity_times_mean_free_path_along_best_axis_1e-16_ohm_m2": 50.8, "resistivity_times_mean_free_path_along_worst_axis_1e-16_ohm_m2": 61.4, "spin_polarisation_of_current_percent": 17}, "ground_state": {"method": "r²SCAN+rVV10", "program": "dft", "energy_above_hull_meV_per_atom": 19, "magnetic_order": "ferromagnetic"}, "notes_on_the_results": {"notes": ["The plasma frequency is 1.40 eV in the ab plane and 1.35 along c, with a root mean square of 1.38.", "The resistivity times λ is 50.8 × 10⁻¹⁶ Ω m² in the ab plane and 61.4 along c, with a harmonic mean of 53.9.", "The mean plasma frequency is 1.06 eV for the majority spin and 0.89 eV for the minority spin, which add in squares. In these sums the two spins have 0.32 and 0.35 states per eV and atom, with root-mean-square velocities of 2.08 and 1.67 × 10⁵ m/s. With one relaxation time, the current's spin polarisation is 17%, in favour of the majority spin.", "The remaining notes are on the crystal's structure and ground state.", "DFT often gives a metal weak moments that the real one lacks, so this one's may not be real."]}, "run_times": {"this_property": ["r²SCAN+rVV10 single point with band energies, 5 runs (14 atoms, 192 k-points, spin-polarised): from 28 s (bands at 27 k-points) to 3.3 min (bands at 320 k-points) on 16 vCPUs (AMD EPYC), summing to 10 min.", "BoltzTraP2, band interpolation and Boltzmann transport, 3 runs (14 atoms, 12 bands): from 3 s (27 irreducible k-points) to 4 s (126 irreducible k-points) on 4 vCPUs (AMD EPYC), summing to 10 s.", "Together these used 2.7 vCPU-hours."]}}